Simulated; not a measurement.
{"formula": "RbCaP3O9", "space_group": "P-6c2", "property": "Bader charges", "method": {"name": "r²SCAN, with Bader's analysis of the density", "program": "our DFT code", "known_error": "In our tests on over 100 crystals, our DFT code's and VASP's mean charges of an element differed by 0.01 e in the median, and by about 0.3 e at most, in perchlorates, where our DFT code's match a calculation with all the electrons."}, "notes": ["Sites are numbered by element in the order of the structure's list, and are given only where an element's atoms differ by 0.05 e or more.", "A Bader charge is not an oxidation state: in a salt it's usually smaller, and in an alloy it also counts how the atoms share the space.", "Our own script averages the atoms' charges, and gives any maximum of the density on a bond between two like atoms of a non-metal or metalloid to those atoms.", "The remaining notes are on the crystal's structure and ground state.", "The gap in r²SCAN is typically 20 to 30% too narrow, by our tests."], "values": {"mean_charges_e": {"Rb": 0.91, "Ca": 1.69, "P": 3.88, "O": -1.58}, "charges_of_unlike_sites_e": {"O1": -1.62, "O2": -1.56}, "mean_basin_volumes_Å3": {"Rb": 27.5, "Ca": 11.9, "P": 2.9, "O": 18.0}}, "structure": {"cell": {"a": 6.922, "c": 10.51}, "sites": [["Rb", "2a", 0, 0, 0], ["Ca", "2c", "1/3", "2/3", 0], ["P", "6k", 0.4456, 0.0637, 0.25], ["O", "6k", 0.4399, 0.2928, 0.25], ["O", "12l", 0.0541, 0.3992, 0.1285]], "relaxed_in": "r²SCAN", "starting_structure": "a guess, made by putting other elements into another crystal's structure, and relaxing or resizing it with learned potentials"}, "ground_state": {"method": "r²SCAN", "program": "our DFT code", "energy_above_hull_meV_per_atom": 0, "magnetic_order": "none"}, "notes_on_the_results": {"notes": ["The basins leave out 4% of the cell, where the density is under 0.001 electrons per bohr³."]}, "run_times": {"this_property": ["Our DFT code, r²SCAN single point with Bader charges (28 atoms, 144 k-points): 92 s on 4 vCPUs (Intel Xeon)."]}}